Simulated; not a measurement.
{"property": "segregation of a dopant, solute or vacancy to a planar fault", "host": "Al3Sc", "host_structure": "L1₂", "fault": "superlattice intrinsic stacking fault on (1 1 1), with a shift of 1/3[-1 -1 2]", "guest": "W on a site of Al", "series": ["Guests on sites of Al at the superlattice intrinsic stacking fault on (1 1 1), with a shift of 1/3[-1 -1 2] in L1₂ Al3Sc"], "definition": "A segregation energy is that of the cell with the guest at a site, less that with it at the reference, 10.6 Å from the fault's middle. A negative one means that the fault binds the guest.", "method": "r²SCAN, with plane waves and PAW, in a fixed periodic cell of 120 sites, in which the faults lie 24 Å apart and the guest 10.0 Å from its images. The learned potential PET-MAD, which knows no charge, relaxed 15 starts, with the guest or its neighbours pushed off each site. r²SCAN relaxed every atom, from each ideal site, keeping each start's symmetry. The plane waves faded out smoothly about a cutoff of 330 eV, with Gaussian smearing of 0.2 eV, and energies are taken to zero width. It was relaxed on 3×3×1 k-points, and its energy is on 7×7×2. The DFT code's search for lower electronic states ran on each final structure, on the coarser mesh, and included magnetic ones. PBEsol and RPBE repeated the main sites as single points on r²SCAN's structures, at 330 and 330 eV. The structures were scaled by 0.996 for PBEsol and 1.013 for RPBE, which brings the pure host to that functional's own volume. There is no spin–orbit coupling, and no vibration or temperature. Neighbours are listed out to 3.53 Å, or to 1.22 times the nearest one's distance if that is more.", "known_errors": "These segregation energies haven't been checked against measurements. Wider or longer cells, or denser k-meshes, moved the energies of ten substitutional solutes in nonmagnetic elemental metals by 0.005 eV (5%) on average, and at most by 0.02. Larger cells weren't tried in compounds. A search with three times the starts and no symmetry changed one of 13 cases drawn at random, none of them an interstitial, by over 0.01 eV. That was Ni in TiN, by 0.06, which can leave its site in several directions. A metal's expansion is an estimate, corrected by the finer mesh's stress and a guessed stiffness, and can differ by 0.05 Å from its relaxed structure's.", "segregation_energy_on_the_site_nearest_the_fault's_middle_eV": {"r2SCAN": -0.219, "PBEsol": -0.208, "RPBE": -0.195}, "agreement": "The methods agree on the sign. They span 0.024, or 12% of their mean size.", "sites": [{"height_ang": 1.16, "segregation_energy_eV": {"r2SCAN": -0.219, "PBEsol": -0.208, "RPBE": -0.195}, "r2SCAN": {"without_the_guest": {"neighbours_ang": "2 Al at 2.744, 2 Al at 2.832, 2 Al at 2.854, 2 Sc at 2.891, 1 Sc at 2.910, 1 Sc at 2.919, 2 Al at 3.036", "bader_charge_e": -0.47}, "neighbours_ang": "2 Al at 2.750, 2 Al at 2.782, 2 Al at 2.796, 1 Al at 2.809, 1 Al at 2.814, 1 Sc at 2.876, 1 Sc at 2.910, 1 Sc at 2.930, 1 Sc at 2.935", "move_off_the_site_ang": 0.17, "segregation_on_the_coarser_mesh_eV": -0.266}}, {"height_ang": 3.5, "segregation_energy_eV": {"r2SCAN": -0.136, "PBEsol": -0.123, "RPBE": -0.106}, "r2SCAN": {"without_the_guest": {"neighbours_ang": "2 Al at 2.854, 2 Al at 2.877, 1 Sc at 2.881, 2 Al at 2.886, 3 Sc at 2.890, 2 Al at 2.903", "bader_charge_e": -0.37}, "neighbours_ang": "2 Al at 2.766, 2 Al at 2.790, 2 Al at 2.799, 2 Al at 2.814, 1 Sc at 2.892, 3 Sc at 2.927", "move_off_the_site_ang": 0.04, "bader_charge_e": -2.05, "segregation_on_the_coarser_mesh_eV": -0.211}}, {"height_ang": 5.86, "segregation_energy_eV": {"r2SCAN": -0.003}, "r2SCAN": {"without_the_guest": {"neighbours_ang": "6 Al at 2.888, 4 Sc at 2.892, 2 Al at 2.891", "bader_charge_e": -0.43}, "neighbours_ang": "4 Al at 2.788, 4 Al at 2.794, 1 Sc at 2.909, 1 Sc at 2.917, 2 Sc at 2.923", "move_off_the_site_ang": 0.01, "bader_charge_e": -2.09, "segregation_on_the_coarser_mesh_eV": -0.058}}, {"height_ang": 8.22, "segregation_energy_eV": {"r2SCAN": -0.004}, "r2SCAN": {"without_the_guest": {"neighbours_ang": "8 Al at 2.890, 3 Sc at 2.891, 1 Sc at 2.902", "bader_charge_e": -0.42}, "neighbours_ang": "5 Al at 2.791, 3 Al at 2.797, 1 Sc at 2.910, 3 Sc at 2.926", "move_off_the_site_ang": 0.0, "bader_charge_e": -2.06, "segregation_on_the_coarser_mesh_eV": -0.038}}, {"height_ang": 10.58, "role": "the reference", "stands_at_eV": 0.0, "r2SCAN": {"without_the_guest": {"neighbours_ang": "8 Al at 2.891, 4 Sc at 2.890", "bader_charge_e": -0.42}, "neighbours_ang": "6 Al at 2.792, 2 Al at 2.798, 1 Sc at 2.910, 1 Sc at 2.915, 2 Sc at 2.924", "move_off_the_site_ang": 0.0, "bader_charge_e": -2.06}}], "change_in_the_fault's_energy_for_each_percent_of_those_sites_mJ_per_m2": {"about": "It's an estimate for dilute guests spread at random, with no segregation. One part sums the energies on the 6 atomic planes of Al nearest the fault, and is uncertain by about 0.5, from the reference alone. The other is from the fault's own stress, as each per cent changes the lattice by +0.029%, taken as alike along all axes.", "r2SCAN": -12.9, "its_parts": {"from_the_sites": -11.9, "from_the_lattice": -1.1}}, "relaxation_volume_at_the_reference_from_the_cell's_pressure_r2SCAN_ang3": 2.0, "clean_fault_r2SCAN": {"energy_mJ_per_m2": 224, "expansion_along_the_normal_ang": -0.08, "volume_for_each_site_ang3": 17.03}, "perfect_crystal_r2SCAN": {"space_group": "Pm-3m (221)", "unstrained_cell_to_which_the_indices_refer": {"a_ang": 4.087, "b_ang": 4.087, "c_ang": 4.087, "alpha": 90.0, "beta": 90.0, "gamma": 90.0}, "bulk_modulus_at_fixed_shape_and_sites_GPa": 94}, "structures_r2SCAN": {"about": "The atoms are those nearest the guest, in Å from it, with z along the fault's normal.", "cell_ang": [[8.669, -5.005, 0.0], [0.0, 10.01, 0.0], [-2.89, -1.668, 23.551]], "at_a_height_of_1.16_ang": ["W 0.000 0.000 0.000", "Al -1.453 2.335 0.010", "Al -2.749 0.088 0.010", "Al 2.780 0.058 0.008", "Al 1.338 -2.442 0.009", "Al -0.112 1.629 -2.268", "Al -1.471 -0.720 -2.268", "Al -0.080 1.646 2.275", "Al -1.470 -0.759 2.276", "Sc 1.392 -0.807 -2.384", "Sc 1.399 -0.813 2.418", "Sc 1.388 2.580 -0.010", "Sc -1.544 -2.496 -0.010", "Al 2.817 1.719 2.366", "Al -0.085 -3.308 2.366", "Al -2.894 1.668 -2.326", "Al 2.901 1.673 -2.353", "Al -0.001 -3.352 -2.353", "Al -2.960 1.706 2.352", "Al -0.081 0.046 -4.687", "Al 4.248 2.442 0.015", "Al 0.007 -4.904 0.014", "Al 4.263 -0.714 -2.322", "Al 2.750 -3.339 -2.321", "Al 2.826 -3.297 2.344", "Sc 4.290 -2.479 -0.011", "Al 1.360 0.892 4.716", "Al -0.095 -1.630 4.716", "Al -2.951 -3.278 2.366", "Sc -1.527 4.209 -2.282"], "at_the_reference": ["W 0.000 0.000 0.000", "Al -2.789 0.018 0.026", "Al 2.790 -0.014 -0.022", "Al 1.411 -2.408 -0.022", "Al 0.036 -1.618 -2.276", "Al -0.038 1.619 2.277", "Al -1.410 2.411 0.025", "Al -1.422 -0.777 2.282", "Al 1.423 0.781 -2.279", "Sc -1.452 0.840 -2.378", "Sc 1.451 -0.838 2.385", "Sc -1.461 -2.531 0.002", "Sc 1.463 2.534 -0.001", "Al -2.889 -1.674 -2.365", "Al 2.887 1.677 2.367", "Al -0.008 -3.338 2.368", "Al 0.007 3.342 -2.366", "Al 2.901 -1.674 -2.366", "Al -2.904 1.678 2.368", "Al 2.877 -3.334 2.348", "Al -2.876 3.337 -2.346", "Al 0.025 1.660 -4.711", "Al -1.425 -0.850 -4.711", "Al -2.891 -3.310 2.374", "Al 2.892 3.313 -2.372", "Al -0.026 -1.658 4.715", "Al 1.425 0.855 4.715", "Al 0.001 -5.003 0.002", "Sc -4.334 2.504 0.001", "Sc 1.463 -4.182 -2.361"]}, "run_times": ["r²SCAN relaxation of the perfect crystal, in the DFT code (4 atoms): 14 s on 8 vCPUs (AMD EPYC).", "a search of a boundary's structures on the learned potential PET-MAD (40 atoms): 38 s on 16 vCPUs (Intel Xeon).", "r²SCAN relaxation of a fault, with single points of it and of the perfect crystal, in the DFT code (40 atoms): 290 s on 16 vCPUs (AMD EPYC).", "a search of a guest's sites and forms on the learned potential PET-MAD (120 atoms): 44 s on 16 vCPUs (AMD EPYC).", "r²SCAN runs of the wide cell without a guest, in the DFT code, 2 runs (120 atoms): 40 to 127 s each on 16 vCPUs (AMD EPYC).", "r²SCAN relaxation and single point of a guest at one site, in the DFT code, 5 runs (120 atoms): 368 to 1,339 s each on 16 vCPUs (AMD EPYC, Intel Xeon).", "PBEsol search for the perfect crystal's volume, in the DFT code (4 atoms): 5 s on 8 vCPUs (AMD EPYC).", "PBEsol single points on r²SCAN's structures, in the DFT code, 3 runs (120 atoms): 171 to 246 s each on 16 vCPUs (AMD EPYC).", "RPBE search for the perfect crystal's volume, in the DFT code (4 atoms): 6 s on 8 vCPUs (AMD EPYC).", "RPBE single points on r²SCAN's structures, in the DFT code, 3 runs (120 atoms): 248 to 314 s each on 16 vCPUs (AMD EPYC)."]}